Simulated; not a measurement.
{"formula": "RaGa2As2O7", "space_group": "R32", "property": "band gap", "method": {"name": "HSE06, without phonons or spin–orbit coupling, but for the values that name the coupling", "program": "dft", "known_error": "In our tests on crystals other than halides to which it gave 4 to 6 eV, HSE06 missed 14 measured band gaps by 0.4 eV on average, nearly always too narrow, and 28 edges of absorption by as much, either way."}, "notes": ["HSE06's band edges were sought on its k-mesh, at points where the ground state's bands lie at or near their edges, and where its own levels pointed to a narrower gap. So a place that symmetry doesn't fix is usually taken from those bands, and is only rough.", "The change that spin–orbit coupling makes to the gap is from HSE06 made self-consistent with it.", "Coordinates of k are in the reciprocal axes of the conventional cell.", "The remaining notes are on the crystal's structure and ground state.", "Nearly all the compounds of Ra from which the hull is built are copies of like elements' compounds, so a missing competing phase is likelier than usual."], "structure": {"cell": {"a": 5.404, "c": 25.372}, "sites": [["Ra", "3a", 0, 0, 0], ["Ga", "6c", 0, 0, 0.4306], ["As", "6c", 0, 0, 0.2299], ["O", "3b", 0, 0, 0.5], ["O", "18f", 0.0181, 0.4375, 0.9329]], "relaxed_in": "r²SCAN", "starting_structure": "a guess, made by putting other elements into another crystal's structure, with its cell estimated from like compounds, by learned potentials and a fit to DFT's volumes"}, "values": {"band_gap_eV": 5.48, "gap_type": "indirect", "valence_top_at": "Γ", "conduction_bottom_at": "near k = (0.28, 0.36, 1)", "least_direct_gap_eV": 5.61, "least_direct_gap_at": "near k = (0.29, 0.37, 0.58)", "band_gap_with_spin_orbit_eV": 5.47, "least_direct_gap_with_spin_orbit_eV": 5.6}, "ground_state": {"method": "r²SCAN", "program": "dft", "energy_above_hull_meV_per_atom": 0, "band_gap_eV": 4.61, "band_gap_with_spin_orbit_eV": 4.6, "magnetic_order": "none"}, "run_times": {"this_property": ["HSE06 single point with band energies, 2 runs (12 atoms): 13 s (25 k-points, bands at 2 k-points) and 42 s (36 k-points, bands at 4 k-points) on 16 vCPUs.", "HSE06+SOC single point with band energies (12 atoms, 25 k-points, bands at 2 k-points): 5.6 min on 32 vCPUs (Intel Xeon).", "Together these used 3.2 vCPU-hours."]}}